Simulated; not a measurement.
{"formula": "SrCuAtO6", "space_group": "P312", "property": "effective masses", "method": {"name": "r²SCAN without spin–orbit coupling or phonons, as the bare bands' conductivity masses, averaged over each edge's carriers at 300 K", "program": "The DFT code and BoltzTraP2 26.3.1"}, "notes": ["A carrier's mass is the harmonic mean over directions.", "The distance to the next band is the least at one k-point, among the states within 0.1 eV of the edge.", "The masses are averaged over magnetic domains.", "The moments are held in their order, which a real crystal may have lost at 300 K. Another order, even of nearly the same energy, can halve or double a heavy mass.", "The remaining notes are on the crystal's structure and ground state.", "Nearly all the compounds of At from which the hull is built are copies of like elements' compounds, so a missing competing phase is likelier than usual.", "Spin–orbit coupling, left out unless a result names it, is strong in At. In our r²SCAN tests it raised four astatides' formation energies by 0.2 eV per At atom, lowered KAtF₄'s by as much, and narrowed the astatides' gaps by up to 0.9 eV.", "r²SCAN can choose the wrong magnetic order, or give one to a crystal that really has none."], "caution": "Some of these results are doubtful; see the notes after them.", "structure": {"cell": {"a": 5.238, "c": 5.441}, "sites": [["Sr", "1a", 0, 0, 0], ["Cu", "1d", "1/3", "2/3", 0.5], ["At", "1f", "2/3", "1/3", 0.5], ["O", "6l", 0.0017, 0.3767, 0.7061]], "relaxed_in": "r²SCAN", "starting_structure": "a guess, made by putting other elements into another crystal's structure, with its cell estimated from like compounds, by learned potentials and a fit to DFT's volumes"}, "values": {"electron_mass_mₑ": 8.5, "electron_masses_by_direction_mₑ": {"in the ab plane": 7.3, "along c": 13}, "electron_density_of_states_mass_mₑ": 12, "effective_density_of_conduction_states_at_300_K_per_cm3": 9.8e+20, "distance_to_the_next_conduction_band_of_its_spin_eV": 0.04, "hole_mass_mₑ": 13, "hole_masses_by_direction_mₑ": {"in the ab plane": 10, "along c": 31}, "hole_density_of_states_mass_mₑ": 17, "effective_density_of_valence_states_at_300_K_per_cm3": 1.7e+21, "distance_to_the_next_valence_band_of_its_spin_eV": 0.01}, "ground_state": {"method": "r²SCAN", "program": "dft", "energy_above_hull_meV_per_atom": 108, "magnetic_order": "antiferromagnetic"}, "notes_on_the_results": {"notes": ["The gap of these bands, 1.39 eV, is well under HSE06's, 2.76, but HSE06 can overstate the gaps of such compounds, so either may be the nearer.", "The magnetic cell is twice as large as the crystal's primitive cell. That folds the bands, so the next band can be the same one, brought from another wavevector.", "The remaining notes are on the crystal's structure and ground state.", "Without a U, the gap in r²SCAN of a compound with moments on an open d shell can be several times too narrow."], "on_the_method": {"known_error": "We have no test on magnets or on bands as narrow as its electrons' and holes', whose masses depend strongly on the functional, and whose real carriers often hop as small polarons."}}, "run_times": {"this_property": ["r²SCAN single point with band energies, 6 runs (18 atoms, 192 k-points, spin-polarised): from 1.9 min (bands at 72 k-points) to 6.3 min (bands at 301 k-points) on 16 vCPUs (Intel Xeon), summing to 24 min.", "BoltzTraP2, band interpolation and Boltzmann transport (18 atoms, 10 bands, 402 irreducible k-points): 11 s on 4 vCPUs (Intel Xeon).", "Together these used 6.3 vCPU-hours."]}}